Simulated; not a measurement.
{"reaction": "RuF5 + CH3 → RuF4 + CH3F", "what": "Abstraction in the gas: CH3 takes F from Ru.", "about": "One reaction of two uncharged molecules in the gas. The first is a precursor for atomic layer or chemical vapour deposition, a fragment of one or the product of its earlier exchanges, and the other a co-reactant, etchant, by-product or radical that it may meet. Such reactions run where doses overlap, and are only analogues of those on a surface. The reaction was listed by rule, so the same pair may react faster in another way, and its molecules may never have been made. Each is taken as a monomer, though some, such as BH3 and many of Al's, dimerise. Formulas show which atoms are joined, and no multiple bonds.", "method": {"program": "PySCF 2.15.1, in Gaussian basis sets with density fitting. Elements beyond Kr have scalar-relativistic core potentials, and lighter ones no relativity.", "search": "The learned potential OrbMol-v2 searched each molecule's shapes, conformers and spins. It sought the path from random guesses with the bonds half made, and by drawing the free molecules together, and followed each saddle down on both sides. Isomers of one complex are taken to interconvert freely.", "structures": "The lowest few forms of each molecule and the lowest path's saddles were relaxed in ωB97X-D3(BJ), in def2-TZVP with def2-SVP on C and H. So were that path's intermediates, and the reactants' complex and the deepest one where the potential binds them by over 34 kJ/mol, in one whole spin. That functional also gave the harmonic vibrations (by finite differences), the dipoles, the Mayer bond orders and the Hirshfeld charges, whose free atoms are spherical, spin-restricted Hartree–Fock ones.", "energies": "Single points on those structures in def2-TZVPD, with no counterpoise correction. ωB97M-V is the main method, and each molecule has the spin that is lowest in it. Open shells are unrestricted, and so is a singlet saddle, pair's complex or molecule with a partly filled d shell, where ωB97X-D3(BJ) finds that lower. Those states were tested for stability only in that functional, from which the others start. The d⁰ molecules of Cr, Ru and Os were tested too, unless a doubt says otherwise, but are taken as open shells only where all four functionals prefer that by 8 kJ/mol or more, since exact exchange favours it. Other singlet molecules are restricted and untested. r²SCAN has no exact exchange, and usually puts barriers too low. Spin–orbit coupling is left out, but for the levels of free O, OH and halogen atoms, which are from separate first-order PBE0 runs in our DFT code.", "CCSD(T)": "On restricted Hartree–Fock orbitals with a frozen core, in def2-TZVPP, plus MP2's change on going to def2-QZVPP. It isn't extrapolated to a complete basis. Transition metals' outer s and p shells, and the d shells of Ga to Br and In to I, are correlated in these valence bases with no counterpoise correction, which overbinds their saddles and complexes (by up to 26 kJ/mol, or 39%, in a few tests in MP2).", "thermal_terms": "Ideal gases at 1 bar, of rigid rotors with unscaled harmonic vibrations, each in one conformer. The entropy of modes under about 100 cm⁻¹ is damped by Grimme's formula. All the methods share these terms.", "rates": "Transition-state theory from the free reactants over each saddle, with Eckart's tunnelling. That is in series with their meeting, as hard spheres 5 Å across, and with the products' parting, by detailed balance with such a meeting (or for a single product, with its falling apart at kT/h). They're forward rates, in the limit of high pressure, with any complex in a steady state. An error of 10 kJ/mol changes one eightfold at 300 °C. The shared entropies' error can be tenfold too, and isn't in the spread."}, "known_errors": ["Against measurements on small molecules, ωB97M-V missed three of our five marks. Its reaction enthalpies are off by 7 kJ/mol on average (8%) in 27 cases with no transition metal, which passed, and by 20 (24%) in 14 with one, which missed. Its 16 rates of abstraction are off threefold on average, which passed. Its 12 other rates are off twentyfold, and their changes between like cases by 106%, which missed. The worst are its only two of transition metals: Ti(NMe2)4 with NH3 is ten million times too slow, for no known reason, and Fe(CO)4 with H2, which changes spin, 20,000 times too fast. Its 20 activation energies are off by 7 kJ/mol (42%), which missed. In that order CCSD(T), which lacks that Ti case, is off by 6%, 16%, elevenfold, eightfold and 21%. Four more cases have no calculated rate. Nearly all the rates are of silanes and germanes, and none is of Mo, W, Ru, Rh or Ir, nor of an exchange between centres, a silylation, an addition to an oxo or a transfer of O.", "In 47 random cases with a rate, most of them small, a separate search from other random starts gave one over ten times higher in 1 (2%), by 300,000 times, and over ten times lower in 2.", "DFT refines only the potential's lowest saddle for a stage, unless that fails. "], "molecules": {"RuF5": {"spin": "quartet", "reacting_bonds": ["Ru–F 1.83 Å, order 0.89"], "charges_e": ["Ru +1.02"], "dipole_D": 0.68, "symmetry_number": 4}, "CH3": {"spin": "doublet", "dipole_D": 0.0, "symmetry_number": 6}, "RuF4": {"spin": "quintet", "charges_e": ["Ru +0.99"], "dipole_D": 0.0, "symmetry_number": 4}, "CH3F": {"spin": "singlet", "reacting_bonds": ["C–F 1.39 Å, order 0.86"], "charges_e": ["C -0.01"], "dipole_D": 1.96, "symmetry_number": 3}}, "reaction_enthalpy_at_298_K_kJ_mol": {"ωB97M-V": -229.3, "PW6B95-D3(BJ)": -216.4, "PBE0-D3(BJ)": -208.3, "r²SCAN-D4": -153.6, "CCSD(T)": -224.0, "range": "75.7 kJ/mol, 37% of their mean size", "signs": "agree"}, "of_which_zero_point_kJ_mol": 17.8, "reaction_entropy_at_298_K_J_mol_K": 9.7, "ωB97M-V_reaction_free_energy_at_1_bar_kJ_mol": {"100 °C": -232.7, "200 °C": -232.8, "300 °C": -232.6, "400 °C": -232.1}, "paths": [{"whole_spin": "quintet", "tries": 264, "path": "The lowest found. A lower one may exist.", "stages": [{"saddle_between": "the reactants' complex and the products' complex, by descents in DFT", "imaginary_mode_cm-1": "613i", "enthalpy_over_the_free_reactants_at_298_K_kJ_mol": {"ωB97M-V": -36.2, "PW6B95-D3(BJ)": -31.3, "PBE0-D3(BJ)": -21.0, "r²SCAN-D4": -20.5, "CCSD(T)": -24.7, "range": "15.7 kJ/mol, 59% of their mean size", "signs": "agree"}, "of_which_zero_point_kJ_mol": 14.0, "entropy_at_298_K_J_mol_K": -136.4, "parting": ["Ru–F 1.96 Å, order 0.54"], "forming": ["C–F 1.94 Å, order 0.30"], "other_bonds_between_the_two": ["Ru–C 2.47 Å, order 0.42"], "charge_on_the_first_reactants_atoms_e": -0.34, "spin_on_them": 3.77, "structure_Å": "Ru 0.00 0.00 0.00; F -0.13 1.45 -1.12; F -1.70 0.03 0.82; F 0.85 1.03 1.28; F 0.89 -1.54 0.83; F -0.46 -1.14 -1.37; C 2.27 -0.91 -0.38; H 2.18 -0.03 -1.03; H 2.91 -0.79 0.49; H 2.23 -1.88 -0.88"}], "lowest_complexes_found": [{"what": "the products' complex", "enthalpy_over_the_free_reactants_at_298_K_kJ_mol": {"ωB97M-V": -285.0, "PW6B95-D3(BJ)": -265.5, "PBE0-D3(BJ)": -255.0, "r²SCAN-D4": -208.8, "range": "76.2 kJ/mol, 30% of their mean size", "signs": "agree"}, "entropy_at_298_K_J_mol_K": -113.2, "parting": ["Ru–F 2.35 Å, order 0.18"], "forming": ["C–F 1.43 Å, order 0.75"], "charge_on_the_first_reactants_atoms_e": -0.23, "spin_on_them": 3.99}, {"what": "the reactants' complex", "enthalpy_over_the_free_reactants_at_298_K_kJ_mol": {"ωB97M-V": -94.6, "PW6B95-D3(BJ)": -96.4, "PBE0-D3(BJ)": -92.1, "r²SCAN-D4": -95.9, "range": "4.3 kJ/mol, 5% of their mean size", "signs": "agree"}, "entropy_at_298_K_J_mol_K": -139.6, "parting": ["Ru–F 1.84 Å, order 0.86"], "forming": ["C–F 2.86 Å, order 0.00"], "other_bonds_between_the_two": ["Ru–C 2.43 Å, order 0.52"], "charge_on_the_first_reactants_atoms_e": -0.25, "spin_on_them": 3.33}]}], "rates": {"°C": [100, 200, 300, 400], "log10_rate_constant_cm3_per_molecule_and_s": {"ωB97M-V": [-9.3, -9.7, -10.1, -10.5], "PW6B95-D3(BJ)": [-9.5, -10.1, -10.6, -10.9], "PBE0-D3(BJ)": [-10.7, -11.2, -11.5, -11.7], "r²SCAN-D4": [-10.8, -11.2, -11.5, -11.7], "CCSD(T)": [-10.2, -10.8, -11.1, -11.4], "range": [1.5, 1.5, 1.4, 1.2]}, "ωB97M-V_log10_chance_per_collision": [-0.1, -0.5, -1.0, -1.4], "ωB97M-V_limited_at_300_°C_by": "a saddle", "ωB97M-V_tunnelling_factor_at_the_highest_saddle": [1.0, 1.0, 1.0, 1.0]}, "doubts": ["Some of these results are doubtful; see the notes after them."], "notes_on_the_results": {"doubts": ["Its highest saddle lies below the free reactants in electronic energy, where transition-state theory overstates the rate. No barrier was sought on the way into the complex before it."]}, "run_times": ["search over shapes, conformers and spins, with the learned potential OrbMol-v2, 4 runs (4 to 6 atoms): 13 to 35 s each on 4 vCPUs (AMD EPYC).", "ωB97X-D3(BJ) relaxations and vibrations, and single points in four functionals, in PySCF, 2 runs (5 to 6 atoms): 4,340 to 4,537 s each on 16 vCPUs (AMD EPYC, Intel Xeon).", "ωB97X-D3(BJ) relaxations and vibrations, and single points in four functionals, in PySCF, 2 runs (4 to 5 atoms): 17 to 24 s each on 4 vCPUs (AMD EPYC).", "search for a reaction's path, with the learned potential OrbMol-v2, 2 runs (10 atoms): 165 to 442 s each on 16 vCPUs (AMD EPYC).", "ωB97X-D3(BJ) saddle search and vibrations, and single points in four functionals, in PySCF (10 atoms): 2,023 s on 8 vCPUs (AMD EPYC).", "ωB97X-D3(BJ) relaxation of a complex, its vibrations, and single points in four functionals, in PySCF, 2 runs (10 atoms): 595 to 712 s each on 8 vCPUs (AMD EPYC, Intel Xeon).", "CCSD(T) in a triple-zeta basis, and MP2 in that and a quadruple-zeta one, in PySCF (10 atoms): 8,683 s on 32 vCPUs (AMD EPYC).", "CCSD(T) in a triple-zeta basis, and MP2 in that and a quadruple-zeta one, in PySCF (6 atoms): 1,750 s on 16 vCPUs (AMD EPYC).", "CCSD(T) in a triple-zeta basis, and MP2 in that and a quadruple-zeta one, in PySCF, 2 runs (4 to 5 atoms): 11 to 18 s each on 4 vCPUs (AMD EPYC).", "CCSD(T) in a triple-zeta basis, and MP2 in that and a quadruple-zeta one, in PySCF (5 atoms): 1,692 s on 8 vCPUs (AMD EPYC)."]}